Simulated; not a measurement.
{"series": "Wet etching by F⁻, with 3 further water molecules: Si–NH₂, with NH₂ or F on the centre", "what_changes": "the number of F groups on the centre", "about": "These values are gathered from the members' own records, and the series may have further members that aren't given here. A pair of members is compared in the methods that have both. The methods disagree on it if two put it in opposite orders, each by more than any stated margin, and it's otherwise too close to tell if one is within that margin. Signs are counted likewise. A percentage is null where the mean size is within the margin. Agreement between methods doesn't show that they're right.", "quantities": [{"quantity": "the free-energy barrier at 25 °C, in kJ/mol, as the largest rise from the separate reactants, their complex or an intermediate", "methods_and_checks": ["Each cluster is a free molecule, whose name gives the bond that breaks after a dash, or as atoms 1 and 2 of its SMILES, and one step's rate isn't a film's etch rate. The functionals' values are def2-TZVPD single points by PySCF 2.15.1, in SMD water unless another continuum is named, on B3LYP-D4's structures, which a learned potential proposed, and with B3LYP-D4's vibrations. Any CCSD(T) is Psi4 1.11's DLPNO, with MP2's correction to the basis limit and ωB97M-V's solvation. The separate reactants are the cluster alone, and the etchant with its waters, each at 1 mol/L but for water, which is pure. Every method's barrier is along the path whose top is the lowest found by ωB97M-V, though it may start from a minimum beside that path, and every method's highest free energy is on that same path, which needn't be the lowest by the other methods. These calculations missed their check against measurements. ωB97M-V's barriers are 13 kJ/mol (17%) off on average for molecules in water, and order 49 of 53 clearly different pairs rightly, but its differences are about as far off as the measured ones are large. Against films' etch rates it's 27 kJ/mol (30%) off for Si, Ge and their compounds, and 44 (54%) too low for metals' oxides. It orders only 24 of 35 clear pairs of films rightly, and wrongly makes nitride faster than silica in dilute HF, and Ge slower than Si in H₂O₂."], "members": [{"member": "Si(NH₂)₃–NH₂", "note": "Associative.", "ωB97M-V": 74.1, "PBE0-D3(BJ)": 75.1, "r²SCAN-D4": 67.3, "LC-ωPBE-D3(BJ)": 80.7, "CCSD(T)": 80.3, "ωB97M-V in C-PCM": 76.2}, {"member": "Si(NH₂)₂F–NH₂", "note": "Associative.", "ωB97M-V": 80.7, "PBE0-D3(BJ)": 89.0, "r²SCAN-D4": 82.7, "LC-ωPBE-D3(BJ)": 87.0, "CCSD(T)": 86.7, "ωB97M-V in C-PCM": 82.6}, {"member": "Si(NH₂)F₂–NH₂", "note": "Associative.", "ωB97M-V": 53.1, "PBE0-D3(BJ)": 53.8, "r²SCAN-D4": 47.6, "LC-ωPBE-D3(BJ)": 50.6, "CCSD(T)": 61.5, "ωB97M-V in C-PCM": 52.0}, {"member": "SiF₃–NH₂", "note": "Associative.", "ωB97M-V": 38.0, "PBE0-D3(BJ)": 43.7, "r²SCAN-D4": 38.2, "LC-ωPBE-D3(BJ)": 44.2, "CCSD(T)": 44.7, "ωB97M-V in C-PCM": 38.3}], "agreement": {"margin": 4.0, "all methods": {"on_each_member's_sign": {"agree": 4, "disagree": 0}, "on_each_pair's_order": {"agree": 6, "disagree": 0}}, "PBE0-D3(BJ) against ωB97M-V": {"on_each_member's_sign": {"agree": 4, "disagree": 0}, "on_each_pair's_order": {"agree": 6, "disagree": 0}, "mean_difference": 3.92, "mean_absolute_difference_as_percent_of_the_mean_size": 6.4, "mean_absolute_difference_in_changes_between_members_as_percent_of_their_mean_size": 18.4}, "r²SCAN-D4 against ωB97M-V": {"on_each_member's_sign": {"agree": 4, "disagree": 0}, "on_each_pair's_order": {"agree": 6, "disagree": 0}, "mean_difference": -2.52, "mean_absolute_difference_as_percent_of_the_mean_size": 5.9, "mean_absolute_difference_in_changes_between_members_as_percent_of_their_mean_size": 21.5}, "LC-ωPBE-D3(BJ) against ωB97M-V": {"on_each_member's_sign": {"agree": 4, "disagree": 0}, "on_each_pair's_order": {"agree": 6, "disagree": 0}, "mean_difference": 4.15, "mean_absolute_difference_as_percent_of_the_mean_size": 8.8, "mean_absolute_difference_in_changes_between_members_as_percent_of_their_mean_size": 18.4}, "CCSD(T) against ωB97M-V": {"on_each_member's_sign": {"agree": 4, "disagree": 0}, "on_each_pair's_order": {"agree": 6, "disagree": 0}, "mean_difference": 6.83, "mean_absolute_difference_as_percent_of_the_mean_size": 11.1, "mean_absolute_difference_in_changes_between_members_as_percent_of_their_mean_size": 5.2}, "ωB97M-V in C-PCM against ωB97M-V": {"on_each_member's_sign": {"agree": 4, "disagree": 0}, "on_each_pair's_order": {"agree": 6, "disagree": 0}, "mean_difference": 0.8, "mean_absolute_difference_as_percent_of_the_mean_size": 2.2, "mean_absolute_difference_in_changes_between_members_as_percent_of_their_mean_size": 7.5}}}, {"quantity": "the path's highest free energy above the separate reactants at 25 °C, in kJ/mol", "methods_and_checks": ["Each cluster is a free molecule, whose name gives the bond that breaks after a dash, or as atoms 1 and 2 of its SMILES, and one step's rate isn't a film's etch rate. The functionals' values are def2-TZVPD single points by PySCF 2.15.1, in SMD water unless another continuum is named, on B3LYP-D4's structures, which a learned potential proposed, and with B3LYP-D4's vibrations. Any CCSD(T) is Psi4 1.11's DLPNO, with MP2's correction to the basis limit and ωB97M-V's solvation. The separate reactants are the cluster alone, and the etchant with its waters, each at 1 mol/L but for water, which is pure. Every method's barrier is along the path whose top is the lowest found by ωB97M-V, though it may start from a minimum beside that path, and every method's highest free energy is on that same path, which needn't be the lowest by the other methods. These calculations missed their check against measurements. ωB97M-V's barriers are 13 kJ/mol (17%) off on average for molecules in water, and order 49 of 53 clearly different pairs rightly, but its differences are about as far off as the measured ones are large. Against films' etch rates it's 27 kJ/mol (30%) off for Si, Ge and their compounds, and 44 (54%) too low for metals' oxides. It orders only 24 of 35 clear pairs of films rightly, and wrongly makes nitride faster than silica in dilute HF, and Ge slower than Si in H₂O₂."], "members": [{"member": "Si(NH₂)₃–NH₂", "ωB97M-V": 74.1, "PBE0-D3(BJ)": 75.1, "r²SCAN-D4": 67.3, "LC-ωPBE-D3(BJ)": 80.7, "CCSD(T)": 80.3, "ωB97M-V in C-PCM": 76.2}, {"member": "Si(NH₂)₂F–NH₂", "ωB97M-V": 74.7, "PBE0-D3(BJ)": 81.0, "r²SCAN-D4": 65.9, "LC-ωPBE-D3(BJ)": 81.0, "CCSD(T)": 79.9, "ωB97M-V in C-PCM": 78.3}, {"member": "Si(NH₂)F₂–NH₂", "ωB97M-V": 53.1, "PBE0-D3(BJ)": 46.3, "r²SCAN-D4": 40.2, "LC-ωPBE-D3(BJ)": 50.6, "CCSD(T)": 61.5, "ωB97M-V in C-PCM": 48.4}, {"member": "SiF₃–NH₂", "ωB97M-V": 27.6, "PBE0-D3(BJ)": 29.8, "r²SCAN-D4": 23.9, "LC-ωPBE-D3(BJ)": 30.9, "CCSD(T)": 29.5, "ωB97M-V in C-PCM": 32.7}], "agreement": {"margin": 4.0, "all methods": {"on_each_member's_sign": {"agree": 4, "disagree": 0}, "on_each_pair's_order": {"agree": 5, "disagree": 0, "too_close_to_tell": 1}}, "PBE0-D3(BJ) against ωB97M-V": {"on_each_member's_sign": {"agree": 4, "disagree": 0}, "on_each_pair's_order": {"agree": 5, "disagree": 0, "too_close_to_tell": 1}, "mean_difference": 0.675, "mean_absolute_difference_as_percent_of_the_mean_size": 7.1, "mean_absolute_difference_in_changes_between_members_as_percent_of_their_mean_size": 25.0}, "r²SCAN-D4 against ωB97M-V": {"on_each_member's_sign": {"agree": 4, "disagree": 0}, "on_each_pair's_order": {"agree": 5, "disagree": 0, "too_close_to_tell": 1}, "mean_difference": -8.05, "mean_absolute_difference_as_percent_of_the_mean_size": 14.0, "mean_absolute_difference_in_changes_between_members_as_percent_of_their_mean_size": 18.2}, "LC-ωPBE-D3(BJ) against ωB97M-V": {"on_each_member's_sign": {"agree": 4, "disagree": 0}, "on_each_pair's_order": {"agree": 5, "disagree": 0, "too_close_to_tell": 1}, "mean_difference": 3.43, "mean_absolute_difference_as_percent_of_the_mean_size": 8.1, "mean_absolute_difference_in_changes_between_members_as_percent_of_their_mean_size": 18.7}, "CCSD(T) against ωB97M-V": {"on_each_member's_sign": {"agree": 4, "disagree": 0}, "on_each_pair's_order": {"agree": 5, "disagree": 0, "too_close_to_tell": 1}, "mean_difference": 5.43, "mean_absolute_difference_as_percent_of_the_mean_size": 9.5, "mean_absolute_difference_in_changes_between_members_as_percent_of_their_mean_size": 12.6}, "ωB97M-V in C-PCM against ωB97M-V": {"on_each_member's_sign": {"agree": 4, "disagree": 0}, "on_each_pair's_order": {"agree": 5, "disagree": 0, "too_close_to_tell": 1}, "mean_difference": 1.53, "mean_absolute_difference_as_percent_of_the_mean_size": 6.8, "mean_absolute_difference_in_changes_between_members_as_percent_of_their_mean_size": 19.0}}}]}